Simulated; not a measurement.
{"formula": "ScCuAl", "space_group": "Imma", "property": "orbital make-up of the electronic states", "method": {"name": "r²SCAN, with Löwdin's projections of the states", "program": "our DFT code", "known_error": "In our tests on 61 crystals, our DFT code and VASP agreed within 0.05 eV on a centre and 1 point on a share nine times in ten, but another choice of orbitals often changes a share by 10 to 60% of itself, and typically moves a centre by 0.1 eV, or by 0.3 for an early metal's d and 0.7 for a metal's p."}, "notes": ["Our DFT code projects the states on free atoms' orbitals, made orthogonal by Löwdin's method, and our own script averages over energy, so counts and shares are approximate.", "A shell's centre is the mean energy of the middle 80% of its filled states, over all its element's atoms, and its marks are the means around their 10% and 90% points. Its count includes its share of the bonds, so a formally empty shell has one too.", "Energies are from the Fermi level, and states are counted down to −12 eV, or −17 for Sc 3d and Al 3p. A shell may have gaps between its marks, so its centre is a mean and needn't be a level. Weight in a distant band can pull a mark far out, and the centre too.", "Densities of states are of both spins, and are converged to about 5%, except beside narrow peaks and in dips. Those at the Fermi level are averaged over about 0.1 eV, so beside a steep edge they take in its tail.", "The rest of the states lies in shells that aren't named, such as most elements' outer s, or in no orbital, as between the atoms. Most metals' empty p shells aren't projected on, so their neighbours' counts and shares take in part of that weight.", "The d shell of Sc is wide enough to take in part of the neighbours' states, so its weight in the filled states and at the Fermi level can be too high."], "structure": {"cell": {"a": 5.163, "b": 5.244, "c": 7.171}, "sites": [["Sc", "4e", 0, 0.25, 0.6226], ["Cu", "4c", 0.25, 0.25, 0.25], ["Al", "4a", 0, 0, 0]], "relaxed_in": "r²SCAN", "starting_structure": "a guess, made by putting other elements into another crystal's structure, and relaxing or resizing it with learned potentials"}, "values": {"filled_shells": {"Sc 3d": {"electrons_per_atom": 1.9, "centre_eV": -1.68, "lower_mark_eV": -4.8, "upper_mark_eV": -0.2}, "Cu 3d": {"electrons_per_atom": 9.7, "centre_eV": -3.49, "lower_mark_eV": -4.3, "upper_mark_eV": -2.5}, "Al 3p": {"electrons_per_atom": 2.7, "centre_eV": -3.1, "lower_mark_eV": -6.5, "upper_mark_eV": -0.7}}, "states_at_the_fermi_level_per_eV_per_atom": 0.77, "mean_states_per_eV_per_atom_in_ranges_from_the_fermi_level": {"−1.5 to 0 eV": 0.55, "−0.3 to 0 eV": 0.61, "0 to 0.3 eV": 0.83, "0 to 1.5 eV": 0.67}, "shares_at_the_fermi_level_percent": {"Sc 3d": 59, "Al 3p": 16, "Cu 3d": 6, "the rest": 19}, "states_at_the_fermi_level_per_eV_per_atom_of_its_element": {"Sc 3d": 1.38, "Cu 3d": 0.14, "Al 3p": 0.38}}, "ground_state": {"method": "r²SCAN", "program": "our DFT code", "energy_above_hull_meV_per_atom": 35, "magnetic_order": "none"}, "notes_on_the_results": {"notes": ["Within 1.5 eV of the Fermi level the density of states, per eV and atom and averaged over about 0.1 eV, is highest (0.98) at +0.50 eV. It stays above half of that from −0.28 to +1.23 eV. Within 1.5 eV of the Fermi level it is lowest (0.18) at +1.45 eV.", "The remaining notes are on the crystal's structure and ground state.", "The crystal lies 35 meV per atom above another structure of this formula, one built by analogy with a form of YCuAl, in space group P-62m."]}, "run_times": {"this_property": ["Our DFT code, r²SCAN single point with density of states (6 atoms, 10×10×10 k-mesh, 18×18×18 k-mesh for the density of states): 21 s on 16 vCPUs (Intel Xeon)."]}}